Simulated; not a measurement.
{"material": "Fm-3m Co₂MnAl(111) on Fm-3m CeO₂(111)", "family": "metals on semiconductors and insulators", "design": {"substrate": "CeO2", "film": "Co2MnAl", "fit": 1}, "method": "Our DFT code. r²SCAN+rVV10 with PAW at 480 eV and a dipole correction, on two stoichiometric slabs that meet at one interface, in vacuum. A metal's slab is about 12 Å thick, and another's about 18 to 22 Å, or less in the densest crystals. The learned potential PET-MAD, with D3, thins the strained film, relaxes each slab's far face, and searches the placings of a few stored endings. It moves a magnetic metal, and some other magnets, only as a whole, and those thin as a usual metal does. For up to three pairs of endings, DFT then relaxes up to 6 Å on each side of the interface, with the rest of the film rigid, and the same atoms of each slab alone. The values are those of the pair with the highest work of separation less the cost of its two cuts, which is the potential's less what the bare slabs gain in DFT. Band edges are the unstrained bulk crystals' in HSE06, plus spin–orbit shifts from r²SCAN in VASP where an element is as heavy as Cu (in a magnet, only with Se, Br, Te or I). They are lined up by the atoms' potentials in each slab's middle, and followed to the interface along any field there. Where a metal's carriers enter r²SCAN's own bands, they are read just behind the relaxed atoms. The crystals were relaxed once beforehand in VASP's r²SCAN+rVV10, and PET-MAD ranked their faces.", "check_against_measurements": {"summary": "The barriers were compared with published measurements on 249 pairs, whatever face was measured and with a pair's two barriers related by its measured gap, and were 0.45 eV off for electrons and 0.53 for holes (root mean square), with the largest misses on wide gaps. Their differences between two substrates under one metal beat predicting none, though for electrons only narrowly without the gaps of over 5 eV, but those between two metals on one substrate didn't: they were 0.44 eV off against 0.38, though 70% of those measured at 0.2 eV or more had the right sign. The works were compared with those of 62 pairs, mostly from liquid drops on ceramics or glass and then raised by 28% (the median by which the solid metals' calculated surface energies exceed their liquids' measured surface tensions), and were 0.76 J/m² too high on average, most of all on nitrides, SiC and diamond, and their differences were worse than predicting none (1.04 against 0.54 J/m²). The dipole is unchecked. Where two metals' barriers were calculated to differ by 0.65 eV or more, the measured difference was typically a third of that, so a ranking of metals is the calculation's, and may not hold in real contacts. The 25 electron barriers that were calculated at 0.6 eV or less, with 1.5 eV or more for holes, were 0.5 eV too low on average. About a fifth of the library was added after this comparison: most of its magnets, ordered alloys and semimetals, every crystal of over 24 atoms, and those with Pr, Nd or a noble gas. Eleven electron barriers with those metals, seven of them Cr's, were then 0.77 eV off, or 0.43 without Cr on BN, which was 2.2 eV too low. Three more were stopped unfinished.", "properties": {"electron barrier": {"bar": "missed, with an error in a change of substrate of 0.63 eV, against a bar of 0.40 and 1.31 for predicting no change", "least_change_taken_as_resolved": "0.65 eV"}, "hole barrier": {"bar": "missed, with an error in a change of substrate of 0.80 eV, against a bar of 0.40 and 1.71 for predicting no change", "least_change_taken_as_resolved": "0.8 eV"}}, "failed": {"a barrier's change between two metals on one substrate": "an error of 0.44 eV, against a bar of 0.40 and 0.38 for predicting no change", "work of separation": "an error in a change of 1.04 J/m², against a bar of 0.45 and 0.54 for predicting no change"}}, "known_limit": "Against measurements of liquid metals on crystals with a gap, this method's works of separation did worse than predicting no change. They are those of ideal, clean faces, and can be many times the measured ones, above all on diamond, SiC and nitrides.", "no_result": "The electrons did not reach self-consistency.", "run_times": ["structure search with the learned potential PET-MAD and D3 (34 atoms): 80 s on 16 vCPUs (Intel Xeon).", "r²SCAN+rVV10 potentials and edges of a bulk crystal in our DFT code (3 atoms): 14 s on 16 vCPUs (AMD EPYC).", "HSE06 band edges of a bulk crystal in our DFT code (3 atoms): 74 s on 16 vCPUs (AMD EPYC).", "r²SCAN+rVV10 relaxation of a slab in our DFT code, 7 runs (18 to 34 atoms): 63 to 6,565 s each on 16 vCPUs (AMD EPYC, Intel Xeon).", "r²SCAN+rVV10 relaxation of a slab in our DFT code, 3 runs (16 atoms): 82 to 459 s each on 16 vCPUs (AMD EPYC, Intel Xeon).", "r²SCAN+rVV10 single point of a slab in our DFT code (18 atoms): 70 s on 16 vCPUs (AMD EPYC).", "r²SCAN+rVV10 single point of a slab in our DFT code, 3 runs (16 atoms): 34 to 68 s each on 16 vCPUs (AMD EPYC)."]}